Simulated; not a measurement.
{"title": "Diffusion of Rh through ZrB₂, as an interstitial", "series": ["Guests in ZrB₂, between the sites", "Rh in conducting borides, oxides and phosphides, between the sites"], "method": "Plane-wave PAW DFT in our DFT code, in a neutral periodic cell of the ideal crystal, of fixed size, at 0 K, with no zero-point energy or spin–orbit coupling. The learned potential PET-OMat-S 1.0 proposed starting structures, and gives none of the values. r²SCAN relaxed them with quicker settings: a 2×2×2 k-mesh, a smearing of 0.2 eV, coarser grids, larger cores for a host's late metals, and plane waves that fade out around 390 eV. r²SCAN's energies are single points at those structures, on a 5×5×5 mesh (interpolated from a coarser one) with that cutoff at 450 eV and a search for lower electronic and magnetic states, and are extrapolated from a smearing of 0.1 eV to none. PBEsol, RPBE and optB86b-vdW gave single points on the coarse mesh, with spin only where r²SCAN has moments and with those structures stretched to each one's own lattice, and take r²SCAN's correction for the mesh.", "search": "The potential found 13 forms and tried 77 paths between them. r²SCAN then made 34 relaxations, screened the saddles that could matter by single points, and made 30 climbing-image elastic bands, from bent starts. No saddle's vibrations were calculated. The search lets the guest push out a host atom that stays near, but adds no other defect to the ideal crystal. This is diffusion through the perfect lattice, while in a real film grain boundaries are often much faster.", "definitions": "The migration barrier is the highest saddle of the lowest path found on which the guest can travel without end, over the defect's lowest form. The highest saddle over the guest's own element is the solution energy plus the barrier. The guest comes from face-centred cubic Rh. A relaxation volume is by how much the defect would swell the crystal at a fixed shape (which the bulk modulus also assumes), and directions are on the conventional cell's three axes.", "known_errors": "Interstitials' barriers in compounds haven't been checked against measurements. In tests, a final mesh 1.6 times as dense moved 9 barriers by 0.01 eV on average (0.4% of their size, and 0.03 eV at most), and 21 vacancies' formation energies by 0.03 eV on average (1.4% of their size, and 0.13 eV at most). Cells of twice the size moved 14 barriers by 0.09 eV on average (3.0% of their size, and 0.39 eV at most), and 12 vacancies' formation energies by 0.07 eV on average (2.3% of their size, and 0.29 eV at most). VASP in our DFT code's place moved 7 barriers by 0.01 eV on average (0.3% of their size, and 0.02 eV at most), and 4 vacancies' formation energies by 0.01 eV on average (0.3% of their size, and 0.02 eV at most). The search can miss a lower path or form. Of 53 routes that a test searched again, twice as hard and with other potentials, 4 ended with a saddle or a resting form over 0.1 eV lower, and 2 with one that much higher, by up to 23% of the barrier. ", "host": {"name": "ZrB₂", "structure": "AlB₂ type", "space_group": "P6/mmm (191)", "r²SCAN lattice constants, Å": [3.168, 3.168, 3.551], "r²SCAN bulk modulus, GPa": 243, "supercell": "192 sites, at least 12.67 Å from their images", "formation energy, eV per atom": {"r²SCAN": -1.07, "PBEsol": -1.08, "RPBE": -1.0, "optB86b-vdW": -1.05}, "r²SCAN mean Bader charges, e": {"Zr": 1.65, "B": -0.83}, "r²SCAN chemical potentials, in eV from the pure elements'": {"Zr-rich": {"Zr": 0.0, "B": -1.6}, "B-rich": {"Zr": -3.2, "B": 0.0}}}, "values": {"migration barrier, eV": {"r²SCAN": 2.95, "PBEsol": 2.74, "RPBE": 2.9, "optB86b-vdW": 2.84}, "solution energy, eV": {"r²SCAN": 7.34, "PBEsol": 7.67, "RPBE": 7.23, "optB86b-vdW": 7.45}, "highest saddle over the guest's own element, eV": {"r²SCAN": 10.3, "PBEsol": 10.41, "RPBE": 10.14, "optB86b-vdW": 10.29}, "directions": "That barrier is for travel within the (0 0 1) plane or any equivalent.", "migration barrier in all three dimensions, eV": {"r²SCAN": 3.21, "PBEsol": 3.14, "RPBE": 3.09, "optB86b-vdW": 3.15}, "with the guest never resting on a host atom's site": {"lowest such form over the lowest of all, eV": {"r²SCAN": 2.47, "PBEsol": 2.29, "RPBE": 2.42, "optB86b-vdW": 2.37}, "migration barrier from that form, eV": {"r²SCAN": 0.48, "PBEsol": 0.45, "RPBE": 0.49, "optB86b-vdW": 0.47}}, "agreement": "r²SCAN, PBEsol, RPBE and optB86b-vdW put the migration barrier from 2.74 to 2.95 eV, a spread of 7% of r²SCAN's value."}, "rates": {"about": "Each is log₁₀ of a rate in s⁻¹, as ν exp(−E/kT) with that functional's energy. ν is 2.9 THz, the frequency in a sine-shaped well of the limiting hop's r²SCAN height, length and mass. That leaves out the entropy and the number of equivalent hops, which can add two or more decades, and an error of 0.1 eV is 0.75 decades at 400 °C.", "one interstitial's passages over the highest saddle": {"100 °C": {"r²SCAN": -27.4, "PBEsol": -24.5, "RPBE": -26.8, "optB86b-vdW": -25.9}, "400 °C": {"r²SCAN": -9.6, "PBEsol": -8.0, "RPBE": -9.3, "optB86b-vdW": -8.8}, "800 °C": {"r²SCAN": -1.4, "PBEsol": -0.4, "RPBE": -1.2, "optB86b-vdW": -0.9}}}, "the lowest form, in r²SCAN": {"form": "The guest is on a site of B, 0.07 Å from its centre. Empty or shared site: B (1.8 Å from the guest). An atom of B (2.0 Å from the guest) lies off the sites, 1.46 Å from an atom of B. An atom of B (2.0 Å from the guest) lies off the sites, 1.46 Å from an atom of B.", "guest's nearest atoms' distances, Å": {"B": [2.04, 2.04, 2.06, 2.06], "Zr": [2.65, 2.65]}, "guest's moment, μB": 0.0, "relaxation volume, Å³": 27.6, "atoms around the guest (x y z from it, Å)": "B 1.29 -1.59 0.00; B 2.02 -0.32 0.00; B -0.04 2.06 0.00; B -1.80 -1.00 0.00; Zr -1.67 0.96 -1.81; Zr -1.67 0.96 1.81; Zr 1.58 1.05 -1.87; Zr -0.12 -1.90 1.87; Zr 1.58 1.05 1.87; Zr -0.12 -1.90 -1.87; B 1.55 2.86 0.00; B -1.70 -2.77 0.00; B -1.64 2.82 0.00; B -3.27 0.01 0.00; B 3.41 0.29 0.00; B 1.45 -3.09 0.00"}, "the highest saddle, in r²SCAN": {"on a hop in which": "the guest moves 1.58 Å", "guest's nearest atoms' distances, Å": {"B": [2.06, 2.07, 2.42, 2.43, 2.44, 2.44], "Zr": [2.11, 2.35, 2.36]}, "guest's Bader charge, e": -0.72, "guest's Bader volume, Å³": 13.6, "guest's moment, μB": 0.0, "relaxation volume, Å³": 24.7, "atoms around the guest (x y z from it, Å)": "B 0.01 -0.47 2.01; B 0.01 -0.47 -2.01; Zr 0.01 2.11 0.00; Zr -1.79 -1.52 0.00; Zr 1.81 -1.52 0.00; B -1.55 0.51 1.79; B -1.55 0.51 -1.80; B 1.57 0.51 1.79; B 1.57 0.51 -1.80; B 0.01 -2.26 1.84; B 0.01 -2.26 -1.84; B -1.58 2.41 1.82; B -1.58 2.41 -1.82; B 1.60 2.41 1.82; B 1.60 2.41 -1.82; Zr -3.13 1.46 0.00; Zr 3.16 1.46 0.00"}, "path": {"about": "Energies here are r²SCAN's with the quicker settings, over form A, which is the lowest with the final ones. These hops can be repeated without end, and each round advances the guest by 1.58 Å along [1 0 0] on average.", "forms": {"A": {"energy, eV": 0.0, "form": "The guest is on a site of B, 0.07 Å from its centre. Empty or shared site: B (1.8 Å from the guest). An atom of B (2.0 Å from the guest) lies off the sites, 1.46 Å from an atom of B. An atom of B (2.0 Å from the guest) lies off the sites, 1.46 Å from an atom of B."}, "B": {"energy, eV": 2.59, "form": "The guest lies off the sites, 1.49 Å from the nearest."}}, "hops": [{"from": "B", "to": "B", "in which": "the guest moves 1.58 Å", "top, eV": 3.05}]}, "run_times": ["r²SCAN relaxation of the perfect supercell, in our DFT code (192 atoms): 78 s on 16 vCPUs (AMD EPYC).", "r²SCAN single points at the full cutoff, on the fine mesh with a search for lower electronic states, and on the coarse mesh, in our DFT code (192 atoms): 702 s on 16 vCPUs (AMD EPYC).", "single points in PBEsol, RPBE, optB86b-vdW, in our DFT code (192 atoms): 159 s on 8 vCPUs (AMD EPYC).", "relaxations of a reference crystal or molecule in each functional, in our DFT code, 8 runs (1 to 36 atoms): 6 to 37 s each on 8 vCPUs (AMD EPYC).", "a search for forms and paths with the learned potential PET-OMat-S 1.0, which only proposes structures (193 atoms): 1,854 s on 8 vCPUs (Intel Xeon).", "a stretch of the search for the lowest path, which is many r²SCAN relaxations and elastic bands, in our DFT code (193 atoms): 814 s on one H100.", "r²SCAN single points at the full cutoff, on the fine mesh with a search for lower electronic states, and on the coarse mesh, in our DFT code, 5 runs (193 atoms): 34 to 35 s each on one H100.", "single points in PBEsol, RPBE, optB86b-vdW, in our DFT code (193 atoms): 30 s on one H100."]}